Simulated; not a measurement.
{"series": "Adsorption of compounds of Al on bare amorphous Al₂O₃", "what_changes": "the ligands", "about": "These values are gathered from the members' own records, and the series may have further members that aren't given here. A pair of members is compared in the methods that have both. The methods disagree on it if two put it in opposite orders, each by more than any stated margin, and it's otherwise too close to tell if one is within that margin. Signs are counted likewise. A percentage is null where the mean size is within the margin. Agreement between methods doesn't show that they're right.", "quantities": [{"quantity": "adsorption energy, in eV", "methods_and_checks": ["Plane-wave PAW DFT, with one adsorbate in a periodic slab's cell. A learned potential proposed the poses, r²SCAN+rVV10 relaxed the best, and the other functionals took its lowest structure, which they relaxed again on metals and left as it was elsewhere, so another form may be lower in them. Each value is for the lowest structure found in which the adsorbate stays whole, counted from the clean slab and the free adsorbate, and is negative for binding. A member that reacted in every start, or in effect in its lowest structure, is missing. Reactions weren't searched for and no barrier was calculated, so a member with no remark on a lower product may be only metastable too. Members can also differ in their cell, as each one's coverage shows, and unlike surfaces in their slab's thickness and in how fully they're ended."], "members": [{"member": "AlCl3", "note": "0.9 per nm²; Al bonded to the surface's O at 1.82 Å, with 1 Al–Cl bond much stretched, with 2 Al–O bonds of the slab opened; counted from the monomer, though its vapour can be largely dimers; its class is unchecked against measurements; its own record has a doubt. ", "r²SCAN+rVV10": -3.54, "rev-vdW-DF2": -3.3, "RPBE-D3": -3.15, "HSE06-D3": -3.62, "ωB97M-V": -3.52}, {"member": "AlMe2Cl", "note": "0.9 per nm²; Al bonded to the surface's O at 1.81 Å; counted from the monomer, though its vapour can be largely dimers; the search also met a lower product of a reaction, at -3.29 eV in r²SCAN+rVV10; its class is unchecked against measurements. ", "r²SCAN+rVV10": -2.85, "rev-vdW-DF2": -2.57, "RPBE-D3": -2.46, "HSE06-D3": -2.95, "ωB97M-V": -2.81}, {"member": "AlMe3", "note": "0.9 per nm²; Al bonded to the surface's O at 1.80 Å; counted from the monomer, though its vapour can be largely dimers; the search also met a lower product of a reaction, at -3.16 eV in r²SCAN+rVV10; its class is unchecked against measurements. ", "r²SCAN+rVV10": -2.61, "rev-vdW-DF2": -2.33, "RPBE-D3": -2.25, "HSE06-D3": -2.68, "ωB97M-V": -2.54}], "agreement": {"margin": 0.05, "all methods": {"on_each_member's_sign": {"agree": 3, "disagree": 0}, "on_each_pair's_order": {"agree": 3, "disagree": 0}}, "rev-vdW-DF2 against r²SCAN+rVV10": {"on_each_member's_sign": {"agree": 3, "disagree": 0}, "on_each_pair's_order": {"agree": 3, "disagree": 0}, "mean_difference": 0.267, "mean_absolute_difference_as_percent_of_the_mean_size": 8.9, "mean_absolute_difference_in_changes_between_members_as_percent_of_their_mean_size": 4.3}, "RPBE-D3 against r²SCAN+rVV10": {"on_each_member's_sign": {"agree": 3, "disagree": 0}, "on_each_pair's_order": {"agree": 3, "disagree": 0}, "mean_difference": 0.38, "mean_absolute_difference_as_percent_of_the_mean_size": 12.7, "mean_absolute_difference_in_changes_between_members_as_percent_of_their_mean_size": 3.2}, "HSE06-D3 against r²SCAN+rVV10": {"on_each_member's_sign": {"agree": 3, "disagree": 0}, "on_each_pair's_order": {"agree": 3, "disagree": 0}, "mean_difference": -0.0833, "mean_absolute_difference_as_percent_of_the_mean_size": 2.8, "mean_absolute_difference_in_changes_between_members_as_percent_of_their_mean_size": 3.2}, "ωB97M-V against r²SCAN+rVV10": {"on_each_member's_sign": {"agree": 3, "disagree": 0}, "on_each_pair's_order": {"agree": 3, "disagree": 0}, "mean_difference": 0.0433, "mean_absolute_difference_as_percent_of_the_mean_size": 1.4, "mean_absolute_difference_in_changes_between_members_as_percent_of_their_mean_size": 5.4}}}]}